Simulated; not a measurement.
{"formula": "SrAgGe", "space_group": "Imm2", "property": "plasma frequency and Fermi velocity", "method": {"name": "r²SCAN", "program": "The DFT code and BoltzTraP2 26.3.1", "known_error": "In our tests on 28 metals, its plasma frequencies missed the measured ones by 13% in the median and were mostly too high, most of all in the magnets Fe and FeSn, at 1.7 and 2.6 times the measured."}, "notes": ["BoltzTraP2 interpolated the bands from 698 irreducible k-points. The sums over the Fermi surface are at 300 K, without spin–orbit coupling. The plasma frequency is Drude's, unscreened. All electrons are taken to have one mean free path λ, which isn't calculated. Correlations that make electrons heavier are left out."], "values": {"plasma_frequency_eV": 2.66, "rms_fermi_velocity_1e5_m_per_s": 4.54, "resistivity_times_mean_free_path_1e-16_ohm_m2": 36.8, "lowest_plasma_frequency_eV": 2.53, "highest_plasma_frequency_eV": 2.77, "resistivity_times_mean_free_path_along_best_axis_1e-16_ohm_m2": 27.9, "resistivity_times_mean_free_path_along_worst_axis_1e-16_ohm_m2": 48.1}, "structure": {"cell": {"a": 4.735, "b": 7.444, "c": 8.129}, "sites": [["Sr", "2a", 0, 0, 0], ["Sr", "2b", 0, 0.5, 0.0699], ["Ag", "4d", 0, 0.2147, 0.3705], ["Ge", "4d", 0, 0.3132, 0.7034]], "relaxed_in": "r²SCAN", "starting_structure": "a guess, made by putting other elements into another crystal's structure, and relaxing or resizing it with learned potentials"}, "ground_state": {"method": "r²SCAN", "program": "dft", "energy_above_hull_meV_per_atom": 4, "magnetic_order": "none"}, "notes_on_the_results": {"notes": ["The plasma frequency is 2.77 eV along b, 2.67 along a and 2.53 along c, with a root mean square of 2.66. On their own k-mesh, these sums have 0.31 states per eV and atom at the Fermi level.", "The resistivity times λ is 27.9 × 10⁻¹⁶ Ω m² along b, 40.1 along a and 48.1 along c, with a harmonic mean of 36.8."]}, "run_times": {"this_property": ["r²SCAN single point with band energies (6 atoms, 320 k-points, bands at 106 k-points): 23 s on 4 vCPUs (AMD EPYC).", "r²SCAN single point with band energies, 4 runs (6 atoms, 320 k-points): from 12 s (bands at 231 k-points) to 17 s (bands at 320 k-points) on 16 vCPUs (AMD EPYC), summing to 57 s.", "BoltzTraP2, band interpolation and Boltzmann transport, 3 runs (6 atoms, 4 bands): from 3 s (106 irreducible k-points) to 8 s (698 irreducible k-points) on 4 vCPUs (AMD EPYC), summing to 15 s.", "Together these used 18 vCPU-minutes."]}}